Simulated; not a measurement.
{"formula": "BaMn2C2", "space_group": "I4/mmm", "property": "orbital make-up of the electronic states", "method": {"name": "r²SCAN, with Löwdin's projections of the states", "program": "our DFT code", "known_error": "In our tests on 61 crystals, our DFT code and VASP agreed within 0.05 eV on a centre and 1 point on a share nine times in ten, but another choice of orbitals often changes a share by 10 to 60% of itself, and typically moves a centre by 0.1 eV, or by 0.3 for an early metal's d and 0.7 for a metal's p."}, "notes": ["Our DFT code projects the states on free atoms' orbitals, made orthogonal by Löwdin's method, and our own script averages over energy, so counts and shares are approximate.", "A shell's centre is the mean energy of the middle 80% of its filled states, over all its element's atoms, and its marks are the means around their 10% and 90% points. Its count includes its share of the bonds, so a formally empty shell has one too.", "Energies are from the Fermi level, and states are counted down to −12 eV, or −17 for Ba 5p and C 2p. A shell may have gaps between its marks, so its centre is a mean and needn't be a level. Weight in a distant band can pull a mark far out, and the centre too.", "Densities of states are of both spins, and are converged to about 5%, except beside narrow peaks and in dips. Those at the Fermi level are averaged over about 0.1 eV, so beside a steep edge they take in its tail.", "The rest of the states lies in shells that aren't named, such as most elements' outer s, or in no orbital, as between the atoms. Most metals' empty p shells aren't projected on, so their neighbours' counts and shares take in part of that weight.", "The empty d shell of Ba is projected on for the shares, and not for the counts.", "The d shell of Ba is wide enough to take in part of the neighbours' states, so its weight at the Fermi level can be too high.", "These states are calculated without spin–orbit coupling, which would split Ba 5p.", "The remaining notes are on the crystal's structure and ground state.", "r²SCAN can give a metal moments that are too large, or that the real one lacks, and can choose the wrong order."], "values": {"filled_shells": {"Ba 5p": {"electrons_per_atom": 6.0, "centre_eV": -14.47, "lower_mark_eV": -15.1, "upper_mark_eV": -13.5}, "Mn 3d": {"electrons_per_atom": 5.7, "centre_eV": -3.06, "lower_mark_eV": -5.7, "upper_mark_eV": -1.0}, "C 2p": {"electrons_per_atom": 3.7, "centre_eV": -3.79, "lower_mark_eV": -5.5, "upper_mark_eV": -1.5}}, "states_at_the_fermi_level_per_eV_per_atom": 0.22, "mean_states_per_eV_per_atom_in_ranges_from_the_fermi_level": {"−1.5 to 0 eV": 0.44, "−0.3 to 0 eV": 0.21, "0 to 0.3 eV": 0.55, "0 to 1.5 eV": 0.64}, "shares_at_the_fermi_level_percent": {"Mn 3d": 58, "C 2p": 21, "Ba 5d": 16, "the rest": 5}, "states_at_the_fermi_level_per_eV_per_atom_of_its_element": {"Ba 5d": 0.18, "Mn 3d": 0.32, "C 2p": 0.12}}, "structure": {"cell": {"a": 3.693, "c": 11.207}, "sites": [["Ba", "2a", 0, 0, 0], ["Mn", "4d", 0, 0.5, 0.25], ["C", "4e", 0, 0, 0.3189]], "relaxed_in": "r²SCAN", "starting_structure": "a guess, made by putting other elements into a structure that a learned potential had relaxed, and scaling its cell"}, "ground_state": {"method": "r²SCAN", "program": "our DFT code", "energy_above_hull_meV_per_atom": 43, "magnetic_order": "antiferromagnetic"}, "notes_on_the_results": {"notes": ["Within 1.5 eV of the Fermi level the density of states, per eV and atom and averaged over about 0.1 eV, is highest (1.09) at the lower end of that range. Within 1.5 eV of the Fermi level it is lowest (0.21) at −0.05 eV."]}, "run_times": {"this_property": ["Our DFT code, r²SCAN single point with density of states, 2 runs (5 atoms, 10×10×10 k-mesh, 19×19×19 k-mesh for the density of states, spin-polarised): 38 to 41 s each on 16 vCPUs (AMD EPYC).", "Of these, the runs added for the analysis of the shells (methods run: r²SCAN) used 11 vCPU-minutes.", "Of these, the runs added for the analysis of the Fermi level (methods run: r²SCAN) used 10 vCPU-minutes.", "A calculation may also rest on runs that weren't added for it."]}}